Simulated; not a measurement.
{"property": "nucleation of a metal on a surface: a small cluster, flat against heaped", "metal": "Re", "atoms": 3, "substrate": "Cu(111)", "series": ["Re clusters on Cu(111), by the number of atoms", "Clusters of 3 atoms on Cu(111), by the metal", "Clusters of 3 Re atoms, by the substrate"], "slab": "The slab was cut from the bulk crystal, and its lowest 32 atoms are held. Its cell has 64 atoms.", "method": "Plane-wave PAW DFT, with a dipole correction, a 3×3 k-mesh and 0.15 eV of Gaussian smearing, from which the energies are extrapolated to none. r²SCAN+rVV10 (cutoff 450 eV) chose the structures. RPBE (420 eV) and PBEsol (420 eV) relaxed those again wherever they give a value, with no wider search. Each of these has its own lattice constant. In the DFT code each final energy had a search for lower electronic states with collinear spins, which doesn't try every magnetic order. There is no spin–orbit, zero-point or thermal term, and no vibrations were calculated. The free atom is in each method's lowest state, which needn't be the real atom's.", "search": "The learned potentials PET-MAD-S v1.6.0 and PET-OMat-S v1.0.0 (with D3) relaxed 200 random, grown and altered starts, and any that split or came within 4.3 Å of its periodic image was dropped. r²SCAN+rVV10 at 450 eV on a 2×2 k-mesh shifted off Γ began to relax 6 of their low structures, and went on with 2, of which 1 had the full settings. A potential also chose some of the relaxations' steps, but every structure here ends on DFT's own forces (at most 0.06 eV/Å, or 0.08 in the other relaxed methods).", "definitions": "A cluster is heaped if an atom sits on top of others, or stands over 1.2 Å above one and clearly further from the slab, so an upright one counts. Any other is called flat, and can be tilted, puckered or even three-dimensional. Either may be a saddle. One under which a bond of the slab has parted counts apart, as reacted. Reactions, alloying and defects weren't searched for. But for their difference, the energies are of the lower of flat and heaped, and a positive binding is a gain.", "known_errors": "This method missed our own marks against measurements. In r²SCAN+rVV10, dimers' binding on metals had a median error of 47% (0.09 eV; always guessing the measured median gives 34%), too strong in 6 of 14, with the right sign in 10 of 11 changes over 0.1 eV. Lone atoms' binding, nearly all on metals, had a median error of 26% (0.53 eV; always guessing the measured median gives 15%), too strong in 21 of 26, with the right sign in 48 of 62 changes over 0.1 eV. Whether the flat cluster of six is the lower gave the observed wetting in 50 of 59 pairs, and wrongly said 'wets' in 9 and 'does not wet' in 0, while guessing that metals alone are wetted gets 50. No nitride, silica or passivated face was among these. A search of twice the effort from another seed, on 25 random pairs of this sort, ended over 0.1 eV lower for 8 of 129 structures and as much higher for 1 (by at most 1.2 eV, or 11% of that one's binding against free atoms). It found 6 forms that the first hadn't, and missed 3. With a denser mesh (and a metal one layer thicker) or a wider sheet, the binding per atom of 12 clusters of four against free atoms moved by at most 0.09 eV (2%). Heaped less flat moved by at most 0.11 eV (10% of its mean size), but for one case whose new search missed the lowest heap, by 2.0 eV.", "energies_eV": {"binding per atom, against lone adatoms": {"r²SCAN+rVV10": 1.82, "RPBE": 1.92, "PBEsol": 2.35}, "binding of the last atom, against a lone adatom": {"r²SCAN+rVV10": 3.05, "RPBE": 3.05, "PBEsol": 3.56}, "energy per atom over the bulk metal": {"r²SCAN+rVV10": 3.01, "RPBE": 2.84, "PBEsol": 3.11}, "binding per atom, against free atoms": {"r²SCAN+rVV10": 4.95, "RPBE": 4.21, "PBEsol": 5.68}}, "agreement_on_the_sign": {"binding per atom, against lone adatoms": "all 3 methods agree"}, "forms_not_found": {"heaped": "The potentials' search gave no heaped structure, so DFT tried none."}, "structures_in_r²SCAN+rVV10": {"surface_cell_ang": [[10.07, 0.0], [5.04, 8.72]], "flat": {"shape": "planar", "raised_atoms": 0, "distances_between_neighbours_ang": [2.34, 2.34, 2.34], "each_atom's_nearest_in_the_slab_ang": ["Cu 2.45, Cu 2.59, Cu 2.78, Cu 2.78", "Cu 2.45, Cu 2.59, Cu 2.78, Cu 2.78", "Cu 2.45, Cu 2.59, Cu 2.78, Cu 2.78"], "heights_over_the_clean_slab's_highest_atom_but_H_ang": [2.0, 2.0, 2.0], "largest_move_of_a_slab_atom_but_H_ang": 0.23, "bader_charge_e": 0.18, "atoms'_Hirshfeld_moments_muB": [1.0, 1.0, 1.0], "moment_of_the_cell_muB": 3.7, "work_function_eV": 4.64, "binding_within_the_cluster_lifted_off_and_frozen_eV": 6.46, "binding_of_that_frozen_cluster_to_the_slab_eV": 8.4, "distance_to_its_periodic_image_ang": 8.1, "atoms_from_its_middle_ang": ["Re 1.35 0.00 0.00", "Re -0.68 1.17 0.00", "Re -0.67 -1.17 0.00"], "nearest_slab_atoms_ang": ["Cu 2.64 0.00 -2.09", "Cu -1.31 2.28 -2.09", "Cu -1.32 -2.28 -2.09", "Cu 0.00 0.00 -2.21", "Cu -2.46 0.00 -1.78", "Cu 1.23 2.14 -1.78", "Cu 1.24 -2.13 -1.78"]}}, "lone_adatom": {"binding_against_the_free_atom_eV": {"r²SCAN+rVV10": 3.13, "RPBE": 2.28, "PBEsol": 3.32}, "in_r²SCAN+rVV10": {"each_atom's_nearest_in_the_slab_ang": ["Cu 2.47, Cu 2.47, Cu 2.47"], "heights_over_the_clean_slab's_highest_atom_but_H_ang": [1.94], "largest_move_of_a_slab_atom_but_H_ang": 0.06, "bader_charge_e": 0.16, "atoms'_Hirshfeld_moments_muB": [4.0], "moment_of_the_cell_muB": 4.8, "work_function_eV": 4.37}}, "free_atom's_unpaired_electrons": {"r²SCAN+rVV10": 5.0, "RPBE": 5.0, "PBEsol": 5.0}, "bulk_metal_cohesive_energy_eV": {"r²SCAN+rVV10": 7.96, "RPBE": 7.04, "PBEsol": 8.79}, "clean_slab_in_r²SCAN+rVV10": {"work_function_eV": 4.93}, "other_runs": "Those of the lone adatom, the clean slab and the other references are in this pair's record of two atoms, and each smaller cluster's in its own.", "run_times": ["search for a cluster's structures on the learned potential PET-MAD-S v1.6.0 (67 atoms): 460 s on 8 vCPUs (AMD EPYC).", "search for a cluster's structures on the learned potential PET-OMat-S v1.0.0 (67 atoms): 264 s on 8 vCPUs (AMD EPYC).", "r²SCAN+rVV10 points of a first look at a cluster (first steps chosen on PET-MAD-S v1.6.0, corrected to them), in the DFT code, 3 runs (67 atoms): 184 to 374 s each on 8 vCPUs (AMD EPYC, AMD EPYC 9755, Intel Xeon).", "r²SCAN+rVV10 points of a first look at a cluster (first steps chosen on PET-OMat-S v1.0.0, corrected to them), in the DFT code, 3 runs (67 atoms): 197 to 221 s each on 8 vCPUs (AMD EPYC, Intel Xeon).", "r²SCAN+rVV10 points that relax a cluster (first steps chosen on PET-OMat-S v1.0.0, corrected to them), in the DFT code (67 atoms): 599 s on 8 vCPUs (Intel Xeon).", "r²SCAN+rVV10 points that relax a cluster, with the search for lower states (first steps chosen on PET-OMat-S v1.0.0, corrected to them), in the DFT code (67 atoms): 1,027 s on 16 vCPUs (Intel Xeon).", "RPBE points that relax a cluster, with the search for lower states (first steps chosen on PET-OMat-S v1.0.0, corrected to them), in the DFT code (67 atoms): 588 s on 16 vCPUs (Intel Xeon 6975P-C).", "PBEsol points that relax a cluster, with the search for lower states (first steps chosen on PET-OMat-S v1.0.0, corrected to them), in the DFT code (67 atoms): 379 s on 16 vCPUs (Intel Xeon).", "r²SCAN+rVV10 single points of a cluster lifted off its slab, with the search for lower states, in the DFT code (3 atoms): 358 s on 8 vCPUs (AMD EPYC 9755)."]}